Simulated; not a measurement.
{"formula": "ZrV5P3", "space_group": "P2_1/m", "property": "Bader charges", "method": {"name": "r²SCAN, with Bader's analysis of the density", "program": "our DFT code", "known_error": "In our tests on over 100 crystals, our DFT code's and VASP's mean charges of an element differed by 0.01 e in the median, and by about 0.3 e at most, in perchlorates, where our DFT code's match a calculation with all the electrons."}, "notes": ["Sites are numbered by element in the order of the structure's list, and are given only where an element's atoms differ by 0.05 e or more.", "A Bader charge is not an oxidation state: in a salt it's usually smaller, and in an alloy it also counts how the atoms share the space.", "Our own script averages the atoms' charges, and gives any maximum of the density on a bond between two like atoms of a non-metal or metalloid to those atoms.", "Electrons between the atoms, as in an electride, count as an atom's unless the density has a maximum there."], "caution": "The crystal's structure or ground state is in some doubt; see the notes after the results.", "structure": {"cell": {"a": 7.471, "b": 3.337, "c": 9.998, "beta": 101.01}, "sites": [["Zr", "2e", 0.188, 0.25, 0.2763], ["V", "2e", 0.0803, 0.25, 0.5895], ["V", "2e", 0.376, 0.25, 0.0006], ["V", "2e", 0.4651, 0.25, 0.5865], ["V", "2e", 0.6952, 0.25, 0.2338], ["V", "2e", 0.8716, 0.25, 0.9902], ["P", "2e", 0.0906, 0.25, 0.8328], ["P", "2e", 0.5708, 0.25, 0.8249], ["P", "2e", 0.7506, 0.25, 0.4992]], "relaxed_in": "r²SCAN", "starting_structure": "a guess, made by putting other elements into another crystal's structure, and relaxing or resizing it with learned potentials"}, "values": {"mean_charges_e": {"Zr": 1.57, "V": 0.77, "P": -1.81}, "charges_of_unlike_sites_e": {"V1": 0.75, "V2": 0.7, "V3": 0.77, "V4": 0.96, "V5": 0.68, "P1": -1.84, "P2": -1.76, "P3": -1.85}, "mean_basin_volumes_Å3": {"Zr": 13.7, "V": 10.7, "P": 18.4}}, "ground_state": {"method": "r²SCAN", "program": "our DFT code", "energy_above_hull_meV_per_atom": 2, "magnetic_order": "antiferromagnetic"}, "notes_on_the_results": {"notes": ["The remaining notes are on the crystal's structure and ground state.", "DFT often gives a metal weak moments that the real one lacks, so this one's may not be real."]}, "run_times": {"this_property": ["Our DFT code, r²SCAN single point with Bader charges (18 atoms, 378 k-points, spin-polarised): 4.8 min on 16 vCPUs (AMD EPYC)."]}}